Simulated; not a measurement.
{"film": "amorphous In–Zn oxide (In:Zn = 2:1)", "defect": "a doubly ionised oxygen vacancy", "series": "Oxygen vacancies in whole cells of amorphous In–Ga–Zn oxides, from film to film", "method": "Plane-wave PAW DFT in our DFT code, at the one k-point (¼, ¼, ¼) and at the film's own fixed lattice. r²SCAN found the structures, with the middle of a smooth cutoff at 330 eV in the searches and then at 540 eV. HSE06, DD-PBE0 and HISS are single points at those structures, at 510 eV. DD-PBE0 has 1/ε∞ = 0.246 of exact exchange, by the film's calculated ε∞, and HISS is a double range-separated hybrid. An even number of electrons was relaxed without spin, and then tested for a lower magnetic state in r²SCAN, but not in the hybrids. \"HSE06, relaxed\" has each structure converged again in HSE06. The search alone was at the k-point (½, ½, ½). A site is named by the metals about its O in the perfect film. A vacancy's site is the O's place that is left over when all O are matched to those by the least movement. The vacancy was relaxed at every O, and again with each near O halfway into it. Further starts came from a learned potential, which relaxed nine hard shakes at every O, and annealed the 16 lowest sites for 16 ps at up to 900 K. The neutral vacancy was relaxed at every O and about the lowest ionised forms, with metals drawn together, but had no anneal of its own, which may raise the level. A neutral form counts only if it keeps its electrons, though one that gives them to the conduction band may lie lower. A minimum or a hop wasn't kept if its atoms that move over 0.5 Å (16 or more, for a neutral form) form a chain across the cell, and so join their own images. A glass can relax for good when it's disturbed. So at low or limiting minima the defect was undone and the film relaxed, and any gain of over 0.05 eV was added back there, and at each minimum that is nearer to that film than to the first. That test can miss a gain, so a low site may still owe some of its depth to one. It can also find a gain that a form hadn't taken, which puts that form too high. A vacancy's O was put back in its own place and in other holes, 24 of them for the lowest sites. Hops between those minima were then tried in rounds, the likeliest to carry the flow first, by nudged elastic bands, and each saddle was converged and relaxed down both sides. It gets the lesser of their gains, and lies no lower than either. A converged elastic band also joins its own ends, at its top, and a low one that failed to was run longer, with twice the images. A band can step over a narrow saddle or a gain, or pass through a minimum or a hop that spans the cell, and so may join its ends too low. A minimum's chain across the cell was counted from the first film. But once the search had ended, up to two refused minima of charge +2 were tested further, if they lay over 0.05 eV under the lowest and had no chain as counted from a film that had relaxed for good. Each was kept if it stayed that low after more tests for a gain, and also after allowing for its change against plain vacancies in a cell four times as large. A gain that those tests found was also added back at any kept minimum that is nearer to its film than to every earlier one. The long-range barrier is the top of the lowest way that was found from a site to its own periodic image, over the cell's lowest site, without the zero-point energy. The diffusivity D is that of one defect in equilibrium on the whole periodic network, as the mean of three axes. The search aims at the lowest way in any direction, so D is often that of one channel, which repeats from cell to cell. Rates are from harmonic transition-state theory with quantum modes and no thermal expansion, times Skodje and Truhlar's tunnelling factor for a parabolic barrier. A prefactor is one saddle's rate divided by exp(−barrier/kT), so it includes the zero-point energy, which the barrier leaves out. Every method's rate has r²SCAN's prefactor, in which any other mode within 15 cm⁻¹ of zero counts as 15. The modes are the whole cell's, at the search's settings. A site's share of the time includes its vibrations' free energy, and a rate from the lowest site counts only for that site's share. Only the sites and saddles that matter most were converged at 540 eV, and have their own hybrids and modes. The rest keep the search's energies, moved as those moved on average, though a hybrid can reorder them by a few tenths of an eV. A linear fit of ours, of the hybrids' energies to interatomic distances, then picked any further minima of charge +2 that a hybrid might put under the lowest, and up to three of those were converged too. One was passed over if it lay in another relaxed film, or if its own or a neighbour's undoing showed a gain in r²SCAN, or by that fit one of over half its depth in a hybrid. No value is the fit's. It also picked saddles to converge, where their assumed heights made a hybrid's way across seem too low or too high. A step's free energy is never taken as lower than that of either end. Where unconverged minima more than halved D in that way, the weightiest were converged too. A missed hop would make D too low, and a missed deeper site too high. A real film also has rarer and deeper sites than one cell, and other defects that trap, so fewer defects should move more slowly there. A formation energy has the Fermi level at the same method's conduction edge, with the atoms at rest, counts O from ½O₂ and H from ½H₂, and has Kumagai and Oba's correction for a charge's images, as the mean over the cell's converged structures at that charge. The level is the Fermi level at which the lowest forms that were found at the two charges tie, wherever they lie in the cell. It's counted from that edge, so one in the gap is negative. D is the vacancy's, as the net flow of O that it carries, and not a tracer's. D at the edge is for the Fermi level at the conduction edge, if the ionised vacancy freely becomes the cell's lowest neutral one, which is assumed not to move. That one's hops would raise it, and a lower neutral form would lower it. It leaves out the charge +1, and the change in vibrations between those two. In, Ga and Zn count as bonded to O within 2.65, 2.35 and 2.5 Å, and to H within 2.45, 2.2 and 2.25. A bond to O is broken or made if it passes that by 0.15 Å on both sides.", "film's_making": "The film is modelled by 8 cubic, periodic and stoichiometric cells of 168 atoms, with no surface and no hydrogen of their own. A learned potential cooled each from a melt, at 30 K/ps from 1,900 to 700 K, at no pressure. Most compositions were cooled more slowly, but those like this one then tend to crystallise. r²SCAN relaxed the cells to zero pressure, though a cube keeps a shear stress of about 1 GPa, and aged them: it put a vacancy (neutral, and +2) or a proton at each O, or a hydride beside each metal atom, relaxed, undid that and relaxed again, and kept any form that was over 0.04 eV lower with no O–O or metal–metal bond. A wider search can still find lower ones. A sputtered or ALD film isn't made so, and its structure may differ.", "known_errors": "An ionised vacancy's change fills much of so small a cell, so one cell's figures are rough. In six cells of different compositions, r²SCAN's search went on with more starts at every O, about 65% more hops and a longer anneal at 1,000 K. That found a lower way across in three, by 0.10 to 0.32 eV, and moved the barrier by 0.13 eV (root mean square; 9%) and D at 300 °C by 0.9 of a decade. In 12 cells the lowest site and the two weightiest saddles were converged again in a cell eight times as large, in r²SCAN at the lower cutoff and with no new search. The heights of 19 saddles moved by 0.27 eV (root mean square; 19% of the mean barrier), and by up to 0.8, while 5 didn't converge. None of those cells was of lowered density. A minimum that is nearer to several relaxed films than to the first takes the greatest of their gains, which may be too much. At the search's own sites every method takes r²SCAN's gain, which the lowest has in about a third of the cells. Some of a site's depth in a hybrid may be a gain of the film's that r²SCAN lacks. The remaining tests were of single hops in such films. At the full cutoff and with opposite finite differences, 12 hops' r²SCAN prefactors moved by 0.08 of a decade (root mean square; 20%), but the harmonic approximation itself wasn't tested. At the same structures, 31 r²SCAN barriers differed in VASP by 0.05 eV (root mean square; 6%). Against the RPA at the same structures, 36 barriers of defects with H were on average 12% lower in r²SCAN, and 7 to 8% in HSE06 and DD-PBE0, while HISS's scattered by 12%. For 24 of bare vacancies, the root mean square difference was 5% in HSE06 and DD-PBE0, 10% in r²SCAN and 14% in HISS.", "lab_check": "We found no measured barrier or rate that is known to be this defect's, so these values are unchecked. Models of films' anneals and transistors' drift that were built on like calculations have missed their tests against measurements.", "cell": {"name": "cell 2", "atoms": "In48 Zn24 O96", "side_Å": 13.0, "film's_density_g/cm³": 6.48, "defects_per_cm³": "5e+20"}, "search": "668 relaxations and 630 tried hops gave 468 minima and 270 saddles that were kept. Of those, 7 sites and 13 tops were converged at 540 eV and kept, which in r²SCAN at 300 °C have 71% of the defect's time and 66% of the resistance. The main ones are given.", "lowest_sites": [{"site": "O 109 (InZn2)", "film's_change": {"furthest_move": "Zn by 2.01 Å", "move_over_0.5_Å": "2 Zn, 7 O and 2 In", "bonds_broken": "3 In–O and 2 Zn–O", "bonds_made": "2 In–O and 4 Zn–O"}, "over_the_lowest_eV": {"r²SCAN": 0.0, "HSE06": 0.04, "DD-PBE0": 0.04, "HISS": 0.09, "HSE06, relaxed": 0.05}, "share_of_the_defect's_time_in_r²SCAN": {"100 °C": "12%", "400 °C": "5%"}}, {"site": "O 109 (InZn2)", "film's_change": {"furthest_move": "Zn by 2.05 Å", "move_over_0.5_Å": "2 Zn, 8 O and 2 In", "bonds_broken": "5 In–O and 2 Zn–O", "bonds_made": "3 In–O and 4 Zn–O"}, "over_the_lowest_eV": {"r²SCAN": 0.01, "HSE06": 0.0, "DD-PBE0": 0.0, "HISS": 0.0, "HSE06, relaxed": 0.0}, "share_of_the_defect's_time_in_r²SCAN": {"100 °C": "7%", "400 °C": "4%"}}, {"site": "O 109 (InZn2)", "film's_change": {"furthest_move": "O by 1.08 Å", "move_over_0.5_Å": "2 O and 2 Zn", "bonds_broken": "1 In–O", "bonds_made": "1 In–O and 2 Zn–O"}, "over_the_lowest_eV": {"r²SCAN": 0.03, "HSE06": 0.06, "DD-PBE0": 0.06, "HISS": 0.24, "HSE06, relaxed": 0.03}, "share_of_the_defect's_time_in_r²SCAN": {"100 °C": "26%", "400 °C": "14%"}}], "lowest_way_across_in_r²SCAN": {"steps": 17, "sites": "O 90 (In4), O 145 (In3Zn), O 111 (In4), O 138 (In4), O 78 (In2Zn2), O 109 (InZn2), O 154 (In4), O 130 (In4), O 90 (In4)"}, "limiting_steps": [{"step": "O moves into the vacancy", "top": "a saddle", "sites": ["In3Zn", "In4"], "O_moves_Å": 1.6, "film's_change": {"furthest_move": "O by 1.60 Å", "move_over_0.5_Å": "3 O", "bonds_broken": "3 In–O and 2 Zn–O", "bonds_made": "3 In–O and 2 Zn–O"}, "moving_O's_metals": "In at 2.13 Å (6 O), In at 2.13 Å (6 O), Zn at 2.17 Å (4 O)", "atoms_within_3.5_Å_of_the_moving_O_xyz": "O 0.00 0.00 0.00; In 0.42 1.75 1.13; In 0.13 -0.26 -2.11; Zn 0.54 -1.05 1.82; O 1.95 0.38 1.69; In 2.81 -0.49 -0.03; In -2.57 1.34 -0.49; O -1.19 -2.04 -1.79; O -1.06 2.79 -0.17; O -1.08 -1.96 2.05; In -1.94 -2.34 0.23; O -1.73 0.58 -2.46; O 2.17 -0.75 -2.06; O -0.34 0.94 3.09; O -3.23 -0.67 -0.35; Zn 0.37 2.93 -1.68", "imaginary_wavenumber_cm⁻¹": 84, "over_the_lowest_site_eV": {"r²SCAN": 1.09, "HSE06": 1.34, "DD-PBE0": 1.34, "HISS": 1.84, "HSE06, relaxed": 1.32}, "prefactor_from_r²SCAN's_lowest_site_THz": {"100 °C": 900.0, "200 °C": 640.0, "300 °C": 530.0, "400 °C": 480.0}, "share_of_the_network's_resistance_in_r²SCAN": {"100 °C": "25%", "400 °C": "7%"}}, {"step": "the film rearranges about the defect", "top": "a saddle", "sites": ["In4"], "O_moves_Å": 0.94, "film's_change": {"furthest_move": "O by 0.94 Å", "move_over_0.5_Å": "2 O and 1 Zn", "bonds_broken": "1 Zn–O", "bonds_made": "2 In–O"}, "moving_O's_metals": "In at 2.17 Å (6 O), In at 2.20 Å (6 O), In at 2.25 Å (6 O)", "atoms_within_3.5_Å_of_the_moving_O_xyz": "O 0.00 0.00 0.00; In 0.10 -2.16 0.20; In -1.43 1.44 0.85; In 1.26 1.51 -1.08; In 1.22 0.33 2.45; O 0.04 -1.45 2.43; O 0.23 2.83 0.30; O 2.92 0.71 0.10; Zn -1.60 -1.24 -2.28; O -0.40 1.59 2.66; O -2.60 1.48 -0.91; O 1.93 0.04 -2.52; O 2.04 -2.35 -0.76; O -0.49 -2.71 -1.82; O -2.97 0.17 1.72", "imaginary_wavenumber_cm⁻¹": 81, "over_the_lowest_site_eV": {"r²SCAN": 0.98, "HSE06": 1.03, "DD-PBE0": 1.03, "HISS": 1.25, "HSE06, relaxed": 1.02}, "prefactor_from_r²SCAN's_lowest_site_THz": {"100 °C": 1300.0, "200 °C": 1100.0, "300 °C": 1100.0, "400 °C": 1000.0}, "share_of_the_network's_resistance_in_r²SCAN": {"100 °C": "11%", "400 °C": "24%"}}, {"step": "the film rearranges about the defect", "top": "a saddle", "sites": ["In4", "In4"], "O_moves_Å": 1.01, "film's_change": {"furthest_move": "O by 1.01 Å", "move_over_0.5_Å": "3 O", "bonds_broken": "1 In–O", "bonds_made": "1 In–O"}, "moving_O's_metals": "In at 2.05 Å (5 O), In at 2.12 Å (5 O), In at 2.17 Å (6 O)", "atoms_within_3.5_Å_of_the_moving_O_xyz": "O 0.00 0.00 0.00; In -1.55 -1.28 -0.41; In 0.24 1.40 1.58; In 1.59 0.67 -1.32; O -0.31 1.27 -2.38; O 0.75 -0.47 2.58; O 1.96 1.85 0.51; In -1.81 1.93 -1.08; O -2.99 0.42 -0.21; In 1.93 -1.82 1.47; O 3.09 -0.53 0.09; O 1.72 -1.33 -2.27; O -2.12 -1.76 1.54; O -1.40 2.76 0.79; O -0.76 -3.12 -0.98", "imaginary_wavenumber_cm⁻¹": 76, "over_the_lowest_site_eV": {"r²SCAN": 1.08, "HSE06": 1.11, "DD-PBE0": 1.11, "HISS": 1.34, "HSE06, relaxed": 1.11}, "prefactor_from_r²SCAN's_lowest_site_THz": {"100 °C": 470.0, "200 °C": 430.0, "300 °C": 410.0, "400 °C": 400.0}, "share_of_the_network's_resistance_in_r²SCAN": {"100 °C": "22%", "400 °C": "9%"}, "sets_the_barrier_in": ["r²SCAN", "HSE06", "HSE06, relaxed"]}, {"step": "one O shifts, by under 1.5 Å", "top": "a saddle", "sites": ["In4"], "O_moves_Å": 1.11, "film's_change": {"furthest_move": "O by 1.11 Å", "move_over_0.5_Å": "1 O", "bonds_broken": "2 In–O", "bonds_made": "2 In–O"}, "moving_O's_metals": "In at 2.13 Å (5 O), In at 2.25 Å (5 O), In at 2.35 Å (6 O)", "atoms_within_3.5_Å_of_the_moving_O_xyz": "O 0.00 0.00 0.00; In 1.65 1.30 -0.38; In -0.90 -1.85 -0.90; In -2.09 0.85 0.68; O -1.89 -1.34 0.97; In -0.21 -0.73 2.60; O 1.21 -2.17 -1.38; In 2.11 -1.92 0.48; In -1.07 1.22 -2.42; O -1.06 2.67 0.67; O 0.59 2.35 -1.88; O 3.04 -0.11 0.66; O -1.68 -0.83 -2.55; O -1.33 1.00 2.74; O 1.78 2.20 1.52; O 1.19 -2.13 2.30; O -2.93 1.14 -1.27; Zn 2.13 -0.53 -2.62", "imaginary_wavenumber_cm⁻¹": 93, "over_the_lowest_site_eV": {"r²SCAN": 1.0, "HSE06": 1.13, "DD-PBE0": 1.13, "HISS": 1.52, "HSE06, relaxed": 1.12}, "prefactor_from_r²SCAN's_lowest_site_THz": {"100 °C": 1100.0, "200 °C": 860.0, "300 °C": 760.0, "400 °C": 710.0}, "share_of_the_network's_resistance_in_r²SCAN": {"100 °C": "2%", "400 °C": "3%"}, "sets_the_barrier_in": ["DD-PBE0"]}, {"step": "one O shifts, by under 1.5 Å", "top": "a saddle", "sites": ["In4"], "O_moves_Å": 0.73, "film's_change": {"furthest_move": "O by 0.73 Å", "move_over_0.5_Å": "1 O", "bonds_broken": "1 In–O", "bonds_made": "1 Zn–O"}, "moving_O's_metals": "In at 2.08 Å (6 O), In at 2.09 Å (5 O), In at 2.14 Å (5 O)", "atoms_within_3.5_Å_of_the_moving_O_xyz": "O 0.00 0.00 0.00; In 0.17 2.07 -0.06; In 0.97 -1.02 1.54; In -0.67 -1.73 -1.08; Zn -1.95 0.72 1.70; O 1.36 -1.67 -1.67; In 2.49 0.07 -1.21; O -0.75 1.84 -1.94; O -1.02 -0.74 2.51; O 0.62 -2.88 0.62; O 2.90 -0.43 0.89; O -1.30 2.44 1.35; O 1.48 2.21 1.60; O -2.20 -2.38 0.10; O 2.27 2.12 -1.31; O -1.60 -1.05 -2.88", "imaginary_wavenumber_cm⁻¹": 85, "over_the_lowest_site_eV": {"r²SCAN": 1.01, "HSE06": 1.1, "DD-PBE0": 1.1, "HISS": 1.43, "HSE06, relaxed": 1.07}, "prefactor_from_r²SCAN's_lowest_site_THz": {"100 °C": 1500.0, "200 °C": 1300.0, "300 °C": 1200.0, "400 °C": 1100.0}, "share_of_the_network's_resistance_in_r²SCAN": {"100 °C": "1%", "400 °C": "0%"}, "sets_the_barrier_in": ["HISS"]}], "long-range_barrier_eV": {"r²SCAN": 1.08, "HSE06": 1.11, "DD-PBE0": 1.12, "HISS": 1.43, "HSE06, relaxed": 1.11}, "its_range_across_methods": {"eV": 0.34, "percent_of_their_mean": 29}, "that_barrier_plus_the_lowest_site's_formation_energy_eV": {"r²SCAN": 2.14, "HSE06": 2.11, "DD-PBE0": 2.71, "HISS": 3.14, "HSE06, relaxed": 2.27}, "plainly_relaxed_vacancies_over_the_lowest_site_in_r²SCAN_eV": {"least": 0.1, "median": 1.34}, "level_(+2/0)_between_the_lowest_forms,_from_the_conduction_edge_eV": {"r²SCAN": 0.76, "HSE06": 0.72, "DD-PBE0": 0.43, "HISS": 0.56, "HSE06, relaxed": 0.64}, "diffusivity": {"100 °C": {"log10_of_D_in_cm²/s": {"r²SCAN": -14.6, "HSE06": -15.1, "DD-PBE0": -15.1, "HISS": -18.2, "HSE06, relaxed": -15.2}, "range_in_decades": 3.7, "log10_of_D_at_the_edge": "the same"}, "200 °C": {"log10_of_D_in_cm²/s": {"r²SCAN": -11.8, "HSE06": -12.1, "DD-PBE0": -12.1, "HISS": -14.3, "HSE06, relaxed": -12.2}, "range_in_decades": 2.5, "log10_of_D_at_the_edge": "the same"}, "300 °C": {"log10_of_D_in_cm²/s": {"r²SCAN": -10.1, "HSE06": -10.2, "DD-PBE0": -10.2, "HISS": -11.8, "HSE06, relaxed": -10.3}, "range_in_decades": 1.7, "log10_of_D_at_the_edge": "the same"}, "400 °C": {"log10_of_D_in_cm²/s": {"r²SCAN": -8.9, "HSE06": -8.9, "DD-PBE0": -9.0, "HISS": -10.1, "HSE06, relaxed": -9.0}, "range_in_decades": 1.2, "log10_of_D_at_the_edge": "the same"}}, "Arrhenius_fit_of_D": {"activation_energy_eV": {"r²SCAN": 0.94, "HSE06": 1.02, "DD-PBE0": 1.02, "HISS": 1.35, "HSE06, relaxed": 1.03}, "log10_of_D0_in_cm²/s": {"r²SCAN": -1.8, "HSE06": -1.3, "DD-PBE0": -1.3, "HISS": 0.0, "HSE06, relaxed": -1.2}}, "notes": ["The defect was undone at 50 minima of charge +2, and the film gained under 0.05 eV at each.", "At 1 of the converged sites and tops the run in relaxed HSE06 failed or moved away, so the HSE06 single point stands in, plus the others' mean change on relaxing.", "In r²SCAN the level rests on a shallow neutral vacancy, whose electrons the band would probably take in a larger cell."], "run_times": ["rough r²SCAN relaxations of a search, in our DFT code, 220 runs (168 atoms): 55 to 1,712 s each on 4 vCPUs (AMD EPYC, Intel Xeon).", "rough r²SCAN searches for saddles, from guesses or nudged elastic bands, with their descents, in our DFT code, 394 runs (167 atoms): 83 to 6,553 s each on 4 vCPUs (AMD EPYC, Intel Xeon).", "r²SCAN relaxation and single point, in our DFT code, 7 runs (167 atoms): 165 to 498 s each on 8 vCPUs (AMD EPYC, Intel Xeon).", "single points in HSE06, DD-PBE0, HISS, with the search for lower states, in our DFT code, 20 runs (167 atoms): 38 to 75 s each on one H100.", "HSE06 relaxation and single point, in our DFT code, 7 runs (167 atoms): 22 to 39 s each on one H100.", "the whole cell's rough r²SCAN force constants, by finite differences, in our DFT code, 20 runs (167 atoms): 134 to 178 s each on one H100.", "r²SCAN saddle search and single point, in our DFT code, 13 runs (167 atoms): 208 to 571 s each on 8 vCPUs (AMD EPYC, Intel Xeon).", "HSE06 saddle search and single point, in our DFT code, 13 runs (167 atoms): 28 to 54 s each on one H100.", "the molecule O₂ in each method, in our DFT code (2 atoms): 246 s on 8 vCPUs (AMD EPYC)."]}